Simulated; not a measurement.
{"formula": "Ag4HgSi2S7", "space_group": "Cc", "property": "surface energy and band edges", "of": {"face": "(1 1 0)", "terminations": ["Ag, with S at 0.12 Å beneath it as cut", "HgS, with SiS at 0.59 Å beneath it as cut"]}, "method": {"name": "r²SCAN on a slab", "program": "dft"}, "notes": ["The cut breaks 7.2 Ag–S (2.54 to 2.72 Å), 2.0 Hg–S (2.58 Å) and 1.0 Si–S (2.21 Å) bonds per nm², for the two new faces together.", "The slab's two sides differ, so its energy and stress are their means, and any pair of numbers is in the order of the terminations.", "The slab is bare and stoichiometric. A learned potential (PET-OMat) chose its cut.", "The values leave out spin–orbit coupling.", "The remaining notes are on the crystal's structure and ground state.", "r²SCAN puts Cu's and Ag's filled d levels too high, so such a compound's gap is typically 0.6 to 1.1 eV too narrow, and can close."], "caution": "Some of these results are doubtful; see the notes after them.", "structure": {"cell": {"a": 17.298, "b": 6.697, "c": 10.551, "beta": 92.41}, "sites": [["Ag", "4a", 0, 0.0954, 0], ["Ag", "4a", 0.0646, 0.2739, 0.3649], ["Ag", "4a", 0.2174, 0.3046, 0.0668], ["Ag", "4a", 0.2758, 0.1708, 0.4532], ["Hg", "4a", 0.4316, 0.1592, 0.1908], ["Si", "4a", 0.1395, 0.1824, 0.7101], ["Si", "4a", 0.3482, 0.3282, 0.7813], ["S", "4a", 0.0545, 0.3259, 0.8217], ["S", "4a", 0.1091, 0.1144, 0.1686], ["S", "4a", 0.1616, 0.3414, 0.5456], ["S", "4a", 0.2436, 0.1739, 0.8443], ["S", "4a", 0.316, 0.3674, 0.2509], ["S", "4a", 0.3888, 0.1913, 0.6142], ["S", "4a", 0.4277, 0.2799, 0.9348]], "relaxed_in": "r²SCAN", "starting_structure": "a guess, made by putting other elements into another crystal's structure, and relaxing or resizing it with learned potentials", "slab": {"atoms": 84, "thickness_A": 18.7, "surface_cell": {"a": 9.27, "b": 10.55, "gamma": 92.2}}}, "values": {"mean_surface_energy_J_per_m2": null, "ionisation_energy_eV": null, "electron_affinity_eV": null}, "ground_state": {"method": "r²SCAN", "program": "dft", "energy_above_hull_meV_per_atom": 3, "magnetic_order": "none"}, "notes_on_the_results": {"notes": ["As cut, the slab has an electric field inside, from a polar cut or from charge that passes between its sides, and it wasn't relaxed. Another termination of this face needn't have one. Such a field tilts a slab's levels, and makes its energy depend on its thickness. So its figures are unreliable, and none is given as a value."], "on_the_method": {"known_error": "None applies, since it gives no value."}}, "run_times": {"this_property": ["The learned potential PET-OMat, first guess at the structure, which DFT may not use (28 atoms): 15 s on 4 vCPUs (AMD EPYC).", "The learned potential PET-OMat, screening and relaxations of candidate slabs, 8 runs: from 13 s (at most 128 atoms) to 14 min (at most 128 atoms, 16 faces) on 16 vCPUs (AMD EPYC), summing to 36 min.", "r²SCAN single point, 29 runs: from 13 s (56 atoms, 9 k-points) to 14 min (168 atoms, 27 k-points, cell with vacuum) on 16 vCPUs, summing to 1.7 h.", "r²SCAN single point, 3 runs (28 atoms): from 23 s (18 k-points) to 48 s (24 k-points) on 4 vCPUs (AMD EPYC), summing to 1.7 min.", "r²SCAN single point, 3 runs (252 atoms, cell with vacuum): from 4.1 min (3 k-points) to 15 min (12 k-points) on 32 vCPUs, summing to 33 min.", "r²SCAN relaxation in a fixed cell, 3 runs (cell with vacuum): from 3.7 min (84 atoms, 4 k-points, 13 steps) to 11 min (140 atoms, 9 k-points, 9 steps) on 16 vCPUs (AMD EPYC), summing to 21 min.", "r²SCAN single point with band energies, 2 runs: 14 s (28 atoms, 30 k-points, bands at 1 k-point) and 13 min (140 atoms, 20 k-points, bands at 14 k-points, cell with vacuum) on 16 vCPUs (AMD EPYC).", "r²SCAN single point with band energies (28 atoms, 15 k-points, bands at 1 k-point): 26 s on 4 vCPUs (AMD EPYC).", "HSE06 single point with band energies (28 atoms, 30 k-points, bands at 2 k-points): 74 s on 32 vCPUs (AMD EPYC).", "Together these used 65 vCPU-hours.", "These runs were for 11 cuts of its faces together."]}}